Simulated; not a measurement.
{"formula": "Sr3Pt7Si2", "space_group": "R-3m", "property": "Bader charges", "method": {"name": "r²SCAN, with Bader's analysis of the density", "program": "our DFT code", "known_error": "In our tests on over 100 crystals, our DFT code's and VASP's mean charges of an element differed by 0.01 e in the median, and by about 0.3 e at most, in perchlorates, where our DFT code's match a calculation with all the electrons."}, "notes": ["Sites are numbered by element in the order of the structure's list, and are given only where an element's atoms differ by 0.05 e or more.", "A Bader charge is not an oxidation state: in a salt it's usually smaller, and in an alloy it also counts how the atoms share the space.", "Our own script averages the atoms' charges, and gives any maximum of the density on a bond between two like atoms of a non-metal or metalloid to those atoms.", "Electrons between the atoms, as in an electride, count as an atom's unless the density has a maximum there.", "The values leave out spin–orbit coupling."], "values": {"mean_charges_e": {"Sr": 1.4, "Pt": -1.01, "Si": 1.45}, "charges_of_unlike_sites_e": {"Pt1": -0.81, "Pt2": -1.05}, "mean_basin_volumes_Å3": {"Sr": 17.3, "Pt": 22.6, "Si": 8.9}}, "structure": {"cell": {"a": 5.667, "c": 24.589}, "sites": [["Sr", "3a", 0, 0, 0], ["Sr", "6c", 0, 0, 0.1426], ["Pt", "3b", 0, 0, 0.5], ["Pt", "18h", 0.1647, 0.8353, 0.4055], ["Si", "6c", 0, 0, 0.3313]], "relaxed_in": "r²SCAN", "starting_structure": "a guess, made by putting other elements into another crystal's structure, and relaxing or resizing it with learned potentials"}, "ground_state": {"method": "r²SCAN", "program": "our DFT code", "energy_above_hull_meV_per_atom": 0, "magnetic_order": "none"}, "run_times": {"this_property": ["Our DFT code, r²SCAN single point with Bader charges (12 atoms, 392 k-points): 36 s on 4 vCPUs (AMD EPYC)."]}}